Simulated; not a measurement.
{"title": "Rh dissolved in ordered TiAlN₂", "series": ["Guests in ordered TiAlN₂, between the sites", "Guests in ordered TiAlN₂, on the Al site", "Guests in ordered TiAlN₂, on the N site", "Guests in ordered TiAlN₂, on the Ti site", "Rh in conducting nitrides, between the sites", "Rh in conducting nitrides, on a metal's site", "Rh in conducting nitrides, on a non-metal's site"], "method": "Plane-wave PAW DFT in our DFT code, in a neutral periodic cell of the ideal crystal, of fixed size, at 0 K, with no zero-point energy or spin–orbit coupling. The learned potential PET-OMat-S 1.0 proposed starting structures, and gives none of the values. r²SCAN relaxed them with quicker settings: a 2×2×2 k-mesh, a smearing of 0.2 eV, coarser grids, larger cores for a host's late metals, and plane waves that fade out around 390 eV. r²SCAN's energies are single points at those structures, on a 6×6×6 mesh (interpolated from a coarser one) with that cutoff at 510 eV and a search for lower electronic and magnetic states, and are extrapolated from a smearing of 0.1 eV to none. PBEsol, RPBE and optB86b-vdW gave single points on the coarse mesh, with spin only where r²SCAN has moments and with those structures stretched to each one's own lattice, and take r²SCAN's correction for the mesh.", "definitions": "A solution energy is that of putting one guest atom in the crystal, and is positive where that costs energy. The guest comes from face-centred cubic Rh. A removed host atom joins its own pure element (hexagonal close-packed Ti; face-centred cubic Al; N₂ gas), so energies for different sites aren't for one equilibrium. A relaxation volume is by how much the defect would swell the crystal at a fixed shape (which the bulk modulus also assumes), from the cell's pressure. The strain energy is roughly what that swelling would take off the solution energy, and hasn't been taken off.", "known_errors": "These solution energies haven't been checked against measurements. In tests, a final mesh 1.6 times as dense moved 9 solution energies by 0.03 eV on average (0.9% of their size, and 0.06 eV at most). Cells of twice the size moved 15 solution energies by 0.05 eV on average (1.4% of their size, and 0.19 eV at most). VASP in our DFT code's place moved 9 solution energies by 0.01 eV on average (0.3% of their size, and 0.03 eV at most).", "host": {"name": "ordered TiAlN₂", "structure": "rock salt with its two metals in the γ-LiFeO₂ order, as a model of the random alloy", "space_group": "I4_1/amd (141)", "r²SCAN lattice constants, Å": [4.155, 4.155, 8.316], "r²SCAN bulk modulus, GPa": 278, "supercell": "128 sites, at least 11.75 Å from their images", "formation energy, eV per atom": {"r²SCAN": -1.56, "PBEsol": -1.51, "RPBE": -1.14, "optB86b-vdW": -1.54}, "r²SCAN mean Bader charges, e": {"Ti": 1.85, "Al": 2.54, "N": -2.19}}, "sites": {"on the Ti site": {"solution energy, eV": {"against pure Ti": {"r²SCAN": 5.03, "PBEsol": 5.19, "RPBE": 4.84, "optB86b-vdW": 5.15}}, "agreement": "r²SCAN, PBEsol, RPBE and optB86b-vdW put it from 4.84 to 5.19 eV, a spread of 7% of r²SCAN's value.", "in r²SCAN": {"guest's nearest atoms' distances, Å": {"N": [2.11, 2.11, 2.11, 2.11, 2.3, 2.3]}, "guest's Bader charge, e": 0.79, "guest's Bader volume, Å³": 12.0, "guest's moment, μB": 0.65, "relaxation volume, Å³": 2.1, "those distances in the perfect crystal, Å": {"N": [2.08, 2.08, 2.08, 2.08, 2.18, 2.18]}, "guest's distance from the site, Å": 0.0, "largest move of a host atom, Å": 0.12, "strain energy of the fixed cell, eV": 0.0, "atoms around the guest (x y z from it, Å)": "N 0.00 2.11 -0.09; N 0.00 -2.11 -0.09; N -2.11 0.00 0.09; N 2.11 0.00 0.09; N 0.00 0.00 -2.30; N 0.00 0.00 2.30; Al -2.06 -2.06 0.00; Al -2.06 2.06 0.00; Al 2.06 2.06 0.00; Al 2.06 -2.06 0.00; Al 2.07 0.00 2.09; Al -2.07 0.00 2.09; Al 0.00 -2.07 -2.09; Al 0.00 2.07 -2.09; Ti 0.00 2.05 2.10; Ti 0.00 -2.05 2.10; Ti -2.05 0.00 -2.11; Ti 2.05 0.00 -2.11"}}, "on the Al site": {"solution energy, eV": {"against pure Al": {"r²SCAN": 4.12, "PBEsol": 4.46, "RPBE": 4.06, "optB86b-vdW": 4.41}}, "agreement": "r²SCAN, PBEsol, RPBE and optB86b-vdW put it from 4.06 to 4.46 eV, a spread of 10% of r²SCAN's value.", "in r²SCAN": {"guest's nearest atoms' distances, Å": {"N": [2.18, 2.18, 2.25, 2.25, 2.25, 2.25]}, "guest's Bader charge, e": 0.58, "guest's Bader volume, Å³": 12.5, "guest's moment, μB": 1.31, "relaxation volume, Å³": 5.6, "those distances in the perfect crystal, Å": {"N": [1.98, 1.98, 2.08, 2.08, 2.08, 2.08]}, "guest's distance from the site, Å": 0.01, "largest move of a host atom, Å": 0.2, "strain energy of the fixed cell, eV": 0.02, "atoms around the guest (x y z from it, Å)": "N 0.00 0.00 2.18; N 0.00 0.00 -2.18; N 2.24 0.00 -0.13; N -2.24 0.00 -0.13; N 0.00 2.25 0.12; N 0.00 -2.25 0.12; Ti 2.05 0.00 1.98; Ti -2.05 0.00 1.98; Ti 0.00 -2.05 -2.00; Ti 0.00 2.05 -2.00; Ti 2.05 -2.05 0.00; Ti -2.05 -2.05 0.00; Ti -2.05 2.05 0.00; Ti 2.05 2.05 0.00; Al 0.00 2.09 2.09; Al 0.00 -2.09 2.09; Al 2.09 0.00 -2.10; Al -2.09 0.00 -2.10"}}, "on the N site": {"solution energy, eV": {"against pure N": {"r²SCAN": 8.19, "PBEsol": 7.97, "RPBE": 6.96, "optB86b-vdW": 7.91}}, "agreement": "r²SCAN, PBEsol, RPBE and optB86b-vdW put it from 6.96 to 8.19 eV, a spread of 15% of r²SCAN's value.", "in r²SCAN": {"guest's nearest atoms' distances, Å": {"Al": [2.16, 2.21, 2.52], "Ti": [2.27, 2.27, 2.45], "N": [2.45, 2.74, 2.75]}, "guest's Bader charge, e": -1.75, "guest's Bader volume, Å³": 18.4, "guest's moment, μB": 0.0, "relaxation volume, Å³": 16.0, "those distances in the perfect crystal, Å": {"Al": [1.98, 2.08, 2.08], "Ti": [2.08, 2.08, 2.18]}, "guest's distance from the site, Å": 0.42, "largest move of a host atom, Å": 0.48, "strain energy of the fixed cell, eV": 0.19, "atoms around the guest (x y z from it, Å)": "Al 0.01 -2.14 -0.33; Al 0.01 0.65 2.11; Ti -2.21 0.48 -0.20; Ti 2.21 0.48 -0.20; N 0.01 -1.75 1.72; Ti 0.01 0.49 -2.40; Al 0.01 2.51 -0.22; N -2.11 -1.72 -0.33; N 2.12 -1.72 -0.33; N 0.01 -1.72 -2.23; N -2.11 0.43 2.00; N 2.12 0.43 2.00; N 0.01 2.56 1.81; N -2.08 0.42 -2.40; Ti -2.03 -1.65 1.84; N 2.09 0.42 -2.39; Ti 2.04 -1.65 1.84; N -2.12 2.50 -0.31; N 2.13 2.50 -0.31; N 0.01 2.51 -2.23; Al -2.06 -1.66 -2.28"}}, "added, as an interstitial": {"solution energy, eV": {"r²SCAN": 8.34, "PBEsol": 8.27, "RPBE": 7.64, "optB86b-vdW": 8.11}, "agreement": "r²SCAN, PBEsol, RPBE and optB86b-vdW put it from 7.64 to 8.34 eV, a spread of 8% of r²SCAN's value.", "in r²SCAN": {"form": "The guest lies off the sites, 1.48 Å from the nearest.", "guest's nearest atoms' distances, Å": {"N": [1.95, 1.95, 2.34, 2.34], "Al": [2.15, 2.15], "Ti": [2.36, 2.36]}, "guest's Bader charge, e": -0.77, "guest's Bader volume, Å³": 14.8, "guest's moment, μB": 0.0, "relaxation volume, Å³": 26.1, "atoms around the guest (x y z from it, Å)": "N 1.42 -0.44 -1.26; N -1.43 -0.44 1.26; Al 1.45 -0.76 1.39; Al -1.45 -0.76 -1.39; N 1.07 1.72 1.17; N -1.08 1.72 -1.18; Ti 1.14 1.70 -1.18; Ti -1.14 1.70 1.18; Ti 1.01 -2.41 -0.99; Ti -1.01 -2.41 0.99; N 1.11 -2.63 1.21; N -1.11 -2.62 -1.21; N 1.05 -0.47 3.14; N -1.06 -0.47 -3.14; Ti -1.08 -0.46 3.19; Ti 1.07 -0.46 -3.19; N 3.23 -0.48 0.96; N -3.23 -0.48 -0.97; Al 3.25 -0.48 -1.05; Al -3.25 -0.48 1.05", "strain energy of the fixed cell, eV": 0.51}}}, "run_times": ["r²SCAN relaxation of the perfect supercell, in our DFT code (128 atoms): 61 s on 16 vCPUs (AMD EPYC).", "r²SCAN single points at the full cutoff, on the fine mesh with a search for lower electronic states, and on the coarse mesh, in our DFT code (128 atoms): 960 s on 16 vCPUs (AMD EPYC).", "single points in PBEsol, RPBE, optB86b-vdW, in our DFT code (128 atoms): 77 s on 8 vCPUs (AMD EPYC).", "relaxations of a reference crystal or molecule in each functional, in our DFT code, 10 runs (1 to 8 atoms): 6 to 107 s each on 8 vCPUs (AMD EPYC, Intel Xeon).", "a search for single sites' forms with the learned potential PET-OMat-S 1.0, which only proposes structures, 3 runs (128 atoms): 76 to 141 s each on 4 vCPUs (AMD EPYC).", "r²SCAN relaxations of one site, in our DFT code, 3 runs (128 atoms): 170 to 480 s each on 8 vCPUs (AMD EPYC 9755, Intel Xeon 6975P-C).", "r²SCAN single points at the full cutoff, on the fine mesh with a search for lower electronic states, and on the coarse mesh, in our DFT code, 6 runs (128 to 129 atoms): 26 to 76 s each on one H100.", "single points in PBEsol, RPBE, optB86b-vdW, in our DFT code, 4 runs (128 to 129 atoms): 9 to 24 s each on one H100.", "a search for forms and paths with the learned potential PET-OMat-S 1.0, which only proposes structures (129 atoms): 774 s on 8 vCPUs (Intel Xeon).", "a stretch of the search for the lowest path, which is many r²SCAN relaxations and elastic bands, in our DFT code (129 atoms): 128 s on one H100."]}